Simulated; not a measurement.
{"material": "Fm-3m CoSi₂(111) on P-3c1 Mg₄Ta₂O₉(0001)", "family": "metals on semiconductors and insulators", "design": {"substrate": "Mg4Ta2O9", "film": "CoSi2", "fit": 1}, "method": "One abrupt interface between two stoichiometric slabs in vacuum, at 0 K, with the film strained to the substrate. Indices are on the axes of each space group's standard setting. Each crystal was relaxed beforehand in r²SCAN+rVV10 in VASP. The learned potential PET-MAD ranked its faces and endings, and with D3 chose the arrangement, and but for magnetic metals and some other magnets set the film's thinning and inner displacements and each slab's far face, which DFT holds as they are. r²SCAN+rVV10 in our DFT code (PAW, 480 eV, dipole correction) relaxed up to 6 Å on each side of the interface, and the same atoms of each slab alone, for up to three pairs of endings. The values are those of the pair with the highest work of separation less the cost of its two cuts, which is the potential's less what the bare slabs gain in DFT. Band edges are those of the unstrained bulk crystals in HSE06, plus any spin–orbit shift from r²SCAN in VASP, lined up by the atoms' potentials in each slab's middle, and followed to the interface along any field there.", "check_against_measurements": {"summary": "The barriers were compared with published measurements on 249 pairs, whatever face was measured and with a pair's two barriers related by its measured gap, and were 0.45 eV off for electrons and 0.53 for holes (root mean square), with the largest misses on wide gaps. Their differences between two substrates under one metal beat predicting none, though for electrons only narrowly without the gaps of over 5 eV, but those between two metals on one substrate didn't: they were 0.44 eV off against 0.38, though 70% of those measured at 0.2 eV or more had the right sign. The works were compared with those of 62 pairs, mostly from liquid drops on ceramics or glass and then raised by 28% (the median by which the solid metals' calculated surface energies exceed their liquids' measured surface tensions), and were 0.76 J/m² too high on average, most of all on nitrides, SiC and diamond, and their differences were worse than predicting none (1.04 against 0.54 J/m²). The dipole is unchecked. Where two metals' barriers were calculated to differ by 0.65 eV or more, the measured difference was typically a third of that, so a ranking of metals is the calculation's, and may not hold in real contacts. The 25 electron barriers that were calculated at 0.6 eV or less, with 1.5 eV or more for holes, were 0.5 eV too low on average. About a fifth of the library was added after this comparison: most of its magnets, ordered alloys and semimetals, every crystal of over 24 atoms, and those with Pr, Nd or a noble gas. Eleven electron barriers with those metals, seven of them Cr's, were then 0.77 eV off, or 0.43 without Cr on BN, which was 2.2 eV too low. Three more were stopped unfinished.", "properties": {"electron barrier": {"bar": "missed, with an error in a change of substrate of 0.63 eV, against a bar of 0.40 and 1.31 for predicting no change", "least_change_taken_as_resolved": "0.65 eV"}, "hole barrier": {"bar": "missed, with an error in a change of substrate of 0.80 eV, against a bar of 0.40 and 1.71 for predicting no change", "least_change_taken_as_resolved": "0.8 eV"}}, "failed": {"a barrier's change between two metals on one substrate": "an error of 0.44 eV, against a bar of 0.40 and 0.38 for predicting no change", "work of separation": "an error in a change of 1.04 J/m², against a bar of 0.45 and 0.54 for predicting no change"}}, "known_limit": "Against measurements of liquid metals on crystals with a gap, this method's works of separation did worse than predicting no change. They are those of ideal, clean faces, and can be many times the measured ones, above all on diamond, SiC and nitrides.", "warnings": ["Only those faces of Mg₄Ta₂O₉ that have small cells were tried, so it may have one of lower energy.", "Nothing tests how far the two crystals would react in time, or whether this interface could be grown. Other faces, endings or oxygen contents can give very different values."], "substrate": {"formula": "Mg4Ta2O9", "space_group": "P-3c1", "lattice_lengths_A": [5.135, 5.135, 13.96], "face": "(0001)", "cells_in_the_ending": 1, "outer_planes_before_relaxing": "Mg, O₃ at 1.0 Å, Ta at 1.8 Å, Mg at 2.4 Å", "on_the_relaxed_bare_face": "each element's outermost atom lies at a depth of 0.0 Å for Mg, 0.3 Å for O and 1.2 Å for Ta", "hse06_gap_eV": 5.89, "r2scan_rvv10_gap_without_spin_orbit_coupling_eV": 4.82, "spin_orbit_coupling_included": true, "bare_ionisation_energy_eV": 6.44, "bare_electron_affinity_eV": 0.55}, "film": {"formula": "CoSi2", "space_group": "Fm-3m", "lattice_lengths_A": [5.308, 5.308, 5.308], "face": "(111)", "cells_in_the_ending": 1, "outer_planes_before_relaxing": "Si, Co at 0.8 Å, Si at 1.5 Å", "on_the_relaxed_bare_face": "each element's outermost atom lies at a depth of 0.0 Å for Si and 0.6 Å for Co", "note": "The lattice lengths are the unstrained crystal's, and the bare levels the strained film's.", "bare_work_function_eV": 5.13}, "fit": "7 cells of CoSi₂(111) on 4 of Mg₄Ta₂O₉(0001), with [3-1-2] along [11-20], in 91.4 Å² and 264 atoms; the film is strained by +3.4% and +3.4% in the plane and −1.9% along its normal", "values": {"electron_barrier_eV": 3.81, "hole_barrier_eV": 2.08, "work_of_separation_J_per_m2": 0.58, "shortest_distance_across_A": 2.71, "interface_dipole_eV": 0.77}, "standard_errors": {}, "definitions": {"electron_barrier_eV": "The substrate's conduction edge less the Fermi level.", "hole_barrier_eV": "The Fermi level less the substrate's valence edge.", "work_of_separation_J_per_m2": "The energy to part the interface into two relaxed slabs, with the film still strained.", "shortest_distance_across_A": "The shortest distance between an atom of the substrate and one of the film.", "interface_dipole_eV": "How far joining raises the film's levels against the substrate's, from where a common vacuum level puts them."}, "search": ["the learned potential PET-MAD, with D3's dispersion, relaxed 32 placings, and has a work of separation of 0.76 J/m² for this one", "Mg₄Ta₂O₉ ends, before relaxing and in one cell of its face, in Mg, O₃ at 1.0 Å, Ta at 1.8 Å, Mg at 2.4 Å", "CoSi₂ ends, before relaxing and in one cell of its face, in Si, Co at 0.8 Å, Si at 1.5 Å"], "other_endings": [], "bonding": "shortest distance across 2.71 Å (Si–Mg, the film's atom first); contacts within 1.17 times their covalent radii and 0.7 Å of both atoms' shortest: Si–Mg 1.1 per nm² at 2.71 Å, Co–Mg 3.3 per nm² at 2.97–3.06 Å", "structure": {"cell_A": [[10.271, 0.0, 0.0], [-5.135, 8.895, 0.0], [0.0, 0.0, 46.08]], "symbols": "Mg O O O Ta Mg O O O Mg Ta O O O Mg Mg O O O Ta Mg O O O Mg Ta O O O Mg Mg O O O Ta Mg O O O Mg Ta O O O Mg Mg O O O Ta Mg O O O Mg Ta O O O Mg Mg O O O Ta Mg O O O Mg Ta O O O Mg Mg O O O Ta Mg O O O Mg Ta O O O Mg Mg O O O Ta Mg O O O Mg Ta O O O Mg Mg O O O Ta Mg O O O Mg Ta O O O Mg Mg O O O Ta Mg O O O Mg Ta O O O Mg Mg O O O Ta Mg O O O Mg Ta O O O Mg Mg O O O Ta Mg O O O Mg Ta O O O Mg Mg O O O Ta Mg O O O Mg Ta O O O Mg Si Co Si Si Co Si Si Co Si Si Co Si Si Co Si Si Co Si Si Co Si Si Co Si Si Co Si Si Co Si Si Co Si Si Co Si Si Co Si Si Co Si Si Co Si Si Co Si Si Co Si Si Co Si Si Co Si Si Co Si Si Co Si Si Co Si Si Co Si Si Co Si Si Co Si Si Co Si Si Co Si Si Co Si", "substrate_atoms": 180, "positions_from_the_learned_potential_A": [[-0.0, 2.96, 6.96], [4.19, 1.39, 7.35], [1.68, 0.12, 7.35], [1.84, 2.93, 7.35], [5.13, 8.89, 8.18], [2.57, 1.48, 8.71], [8.45, 3.15, 9.67], [0.75, 1.3, 9.67], [-1.5, 8.89, 9.67], [-0.0, 2.96, 10.53], [-5.13, 8.89, 11.16], [1.6, 3.02, 11.98], [-0.85, 4.32, 11.98], [-0.75, 1.55, 11.98], [2.57, 1.48, 12.93], [0.0, 2.96, 13.38], [0.97, 1.42, 14.34], [3.42, 0.13, 14.34], [3.32, 2.9, 14.34], [0.0, 0.0, 15.15], [2.57, 1.48, 15.82], [-0.74, 1.29, 16.65], [1.82, 3.16, 16.65], [1.49, 0.0, 16.65], [0.0, 2.96, 17.48], [0.0, 0.0, 18.15], [-1.6, 3.02, 18.96], [0.85, 4.32, 18.96], [0.75, 1.55, 18.96], [2.57, 1.48, 19.91], [0.0, 2.96, 20.36], [4.17, 1.42, 21.32], [1.72, 0.13, 21.32], [1.82, 2.9, 21.32], [5.14, 8.89, 22.15], [2.57, 1.48, 22.79], [-1.81, 3.17, 23.65], [0.73, 1.31, 23.63], [-1.5, 8.87, 23.62], [-0.0, 2.98, 24.63], [10.25, 0.01, 25.12], [1.63, 3.05, 25.92], [-0.88, 4.38, 25.98], [-0.79, 1.51, 25.95], [2.57, 1.48, 26.44], [-2.57, 7.41, 6.96], [1.62, 5.83, 7.35], [-0.89, 4.57, 7.35], [-0.73, 7.37, 7.35], [7.7, 4.44, 8.18], [-0.0, 5.93, 8.71], [5.88, 7.6, 9.67], [-1.82, 5.75, 9.67], [1.07, 4.44, 9.67], [-2.57, 7.41, 10.53], [-2.57, 4.45, 11.16], [-0.97, 7.47, 11.98], [-3.42, 8.77, 11.98], [-3.32, 6.0, 11.98], [0.0, 5.93, 12.93], [-2.57, 7.41, 13.38], [-1.6, 5.87, 14.34], [0.85, 4.57, 14.34], [0.75, 7.34, 14.34], [-2.57, 4.45, 15.15], [0.0, 5.93, 15.82], [-3.31, 5.73, 16.65], [-0.74, 7.61, 16.65], [-1.08, 4.45, 16.65], [-2.57, 7.41, 17.48], [-2.57, 4.45, 18.15], [-4.17, 7.47, 18.96], [-1.72, 8.77, 18.96], [-1.82, 6.0, 18.96], [0.0, 5.93, 19.91], [-2.57, 7.41, 20.36], [1.6, 5.87, 21.32], [-0.85, 4.57, 21.32], [-0.75, 7.34, 21.32], [7.7, 4.45, 22.16], [-0.0, 5.93, 22.8], [-4.38, 7.61, 23.61], [-1.84, 5.75, 23.64], [1.07, 4.43, 23.61], [-2.58, 7.41, 24.63], [-2.56, 4.46, 25.16], [-0.92, 7.48, 25.96], [-3.47, 8.78, 25.92], [-3.35, 5.96, 25.97], [0.05, 5.95, 26.61], [5.13, 2.96, 6.96], [9.32, 1.39, 7.35], [6.81, 0.12, 7.35], [6.97, 2.93, 7.35], [-0.0, 8.89, 8.18], [7.7, 1.48, 8.71], [3.32, 3.15, 9.67], [5.88, 1.3, 9.67], [3.64, 8.89, 9.67], [5.13, 2.96, 10.53], [0.0, 8.89, 11.16], [6.73, 3.02, 11.98], [4.28, 4.32, 11.98], [4.39, 1.55, 11.98], [7.7, 1.48, 12.93], [5.14, 2.96, 13.38], [6.1, 1.42, 14.34], [8.55, 0.13, 14.34], [8.45, 2.9, 14.34], [5.14, 0.0, 15.15], [7.7, 1.48, 15.82], [4.39, 1.29, 16.65], [6.96, 3.16, 16.65], [6.62, 0.0, 16.65], [5.14, 2.96, 17.48], [5.14, 0.0, 18.15], [3.54, 3.02, 18.96], [5.99, 4.32, 18.96], [5.88, 1.55, 18.96], [7.7, 1.48, 19.91], [5.14, 2.96, 20.36], [9.3, 1.42, 21.32], [6.85, 0.13, 21.32], [6.95, 2.9, 21.32], [5.14, 0.0, 22.15], [7.71, 1.49, 22.8], [3.34, 3.16, 23.62], [5.87, 1.31, 23.61], [3.63, 8.88, 23.61], [5.15, 2.97, 24.63], [-0.0, 8.88, 25.11], [6.79, 3.04, 25.98], [4.26, 4.38, 25.94], [4.39, 1.52, 25.91], [7.67, 1.45, 26.61], [2.57, 7.41, 6.96], [6.76, 5.83, 7.35], [4.24, 4.57, 7.35], [4.4, 7.37, 7.35], [2.57, 4.44, 8.18], [5.13, 5.93, 8.71], [0.75, 7.6, 9.67], [3.31, 5.75, 9.67], [6.2, 4.44, 9.67], [2.57, 7.41, 10.53], [2.57, 4.45, 11.16], [4.17, 7.47, 11.98], [1.72, 8.77, 11.98], [1.82, 6.0, 11.98], [5.14, 5.93, 12.93], [2.57, 7.41, 13.38], [3.54, 5.87, 14.34], [5.99, 4.57, 14.34], [5.88, 7.34, 14.34], [2.57, 4.45, 15.15], [5.14, 5.93, 15.82], [1.82, 5.73, 16.65], [4.39, 7.61, 16.65], [4.05, 4.45, 16.65], [2.57, 7.41, 17.48], [2.57, 4.45, 18.15], [0.97, 7.47, 18.96], [3.42, 8.77, 18.96], [3.32, 6.0, 18.96], [5.14, 5.93, 19.91], [2.57, 7.41, 20.36], [6.73, 5.87, 21.32], [4.28, 4.57, 21.32], [4.39, 7.34, 21.32], [2.57, 4.45, 22.15], [5.14, 5.93, 22.8], [0.76, 7.61, 23.61], [3.3, 5.75, 23.61], [6.21, 4.43, 23.64], [2.57, 7.41, 24.6], [2.58, 4.45, 25.12], [4.19, 7.49, 25.91], [1.68, 8.79, 25.91], [1.82, 5.96, 25.91], [5.11, 5.97, 26.6], [8.42, 2.46, 39.12], [-2.58, 4.57, 38.54], [6.22, 2.88, 37.85], [-2.58, 4.57, 36.25], [6.22, 2.88, 35.54], [8.42, 2.46, 34.83], [6.22, 2.88, 33.25], [8.42, 2.46, 32.55], [-2.58, 4.58, 31.85], [8.42, 2.46, 30.27], [-2.58, 4.57, 29.58], [6.23, 2.89, 28.98], [4.75, 1.19, 39.12], [4.02, 3.3, 38.54], [2.55, 1.61, 37.85], [4.02, 3.3, 36.25], [2.55, 1.6, 35.54], [4.75, 1.18, 34.83], [2.55, 1.61, 33.25], [4.76, 1.18, 32.54], [4.03, 3.31, 31.85], [4.78, 1.19, 30.26], [4.03, 3.32, 29.59], [2.55, 1.62, 29.13], [2.55, 7.54, 39.12], [6.96, 0.76, 38.54], [0.35, 7.96, 37.85], [6.95, 0.76, 36.25], [0.35, 7.96, 35.54], [2.55, 7.54, 34.83], [0.36, 7.96, 33.24], [2.55, 7.54, 32.53], [6.96, 0.77, 31.82], [2.55, 7.54, 30.26], [6.97, 0.77, 29.5], [0.36, 7.96, 28.98], [-4.05, 8.81, 39.12], [0.36, 2.03, 38.54], [9.16, 0.34, 37.85], [0.35, 2.03, 36.25], [9.16, 0.33, 35.54], [-4.05, 8.81, 34.83], [9.15, 0.34, 33.25], [-4.05, 8.81, 32.54], [0.35, 2.04, 31.86], [-4.05, 8.79, 30.26], [0.34, 2.03, 29.6], [9.15, 0.33, 29.0], [-1.12, 6.27, 39.12], [-1.85, 8.39, 38.54], [-3.31, 6.69, 37.85], [-1.85, 8.38, 36.25], [-3.32, 6.69, 35.54], [-1.11, 6.27, 34.83], [-3.31, 6.69, 33.25], [-1.12, 6.27, 32.55], [-1.85, 8.38, 31.84], [-1.12, 6.27, 30.27], [-1.84, 8.38, 29.57], [-3.31, 6.69, 28.98], [1.82, 3.73, 39.12], [1.09, 5.85, 38.54], [-0.38, 4.15, 37.85], [1.09, 5.84, 36.25], [-0.38, 4.15, 35.54], [1.82, 3.73, 34.83], [-0.38, 4.15, 33.25], [1.82, 3.73, 32.54], [1.08, 5.85, 31.82], [1.81, 3.75, 30.26], [1.06, 5.84, 29.5], [-0.39, 4.14, 28.99], [5.49, 5.0, 39.12], [4.76, 7.12, 38.54], [3.29, 5.42, 37.85], [4.75, 7.11, 36.25], [3.29, 5.42, 35.54], [5.49, 5.0, 34.83], [3.29, 5.43, 33.24], [5.49, 5.0, 32.55], [4.76, 7.11, 31.82], [5.5, 5.0, 30.28], [4.76, 7.1, 29.5], [3.28, 5.43, 29.0]], "relaxed_positions_A": [[-0.0, 2.96, 6.96], [4.19, 1.39, 7.35], [1.68, 0.12, 7.35], [1.84, 2.93, 7.35], [5.13, 8.89, 8.18], [2.57, 1.48, 8.71], [8.45, 3.15, 9.67], [0.75, 1.3, 9.67], [-1.5, 8.89, 9.67], [-0.0, 2.96, 10.53], [-5.13, 8.89, 11.16], [1.6, 3.02, 11.98], [-0.85, 4.32, 11.98], [-0.75, 1.55, 11.98], [2.57, 1.48, 12.93], [0.0, 2.96, 13.38], [0.97, 1.42, 14.34], [3.42, 0.13, 14.34], [3.32, 2.9, 14.34], [0.0, 0.0, 15.15], [2.57, 1.48, 15.82], [-0.74, 1.29, 16.65], [1.82, 3.16, 16.65], [1.49, 0.0, 16.65], [0.0, 2.96, 17.48], [0.0, 0.0, 18.15], [-1.6, 3.02, 18.96], [0.85, 4.32, 18.96], [0.75, 1.55, 18.96], [2.57, 1.48, 19.91], [0.0, 2.96, 20.36], [4.17, 1.42, 21.32], [1.72, 0.13, 21.32], [1.82, 2.9, 21.32], [5.14, 8.89, 22.13], [2.57, 1.48, 22.77], [-1.83, 3.15, 23.68], [0.74, 1.31, 23.64], [-1.51, 8.89, 23.64], [0.01, 2.97, 24.62], [10.25, 0.01, 25.1], [1.62, 3.07, 25.93], [-0.89, 4.36, 26.03], [-0.76, 1.5, 25.98], [2.57, 1.48, 26.29], [-2.57, 7.41, 6.96], [1.62, 5.83, 7.35], [-0.89, 4.57, 7.35], [-0.73, 7.37, 7.35], [7.7, 4.44, 8.18], [-0.0, 5.93, 8.71], [5.88, 7.6, 9.67], [-1.82, 5.75, 9.67], [1.07, 4.44, 9.67], [-2.57, 7.41, 10.53], [-2.57, 4.45, 11.16], [-0.97, 7.47, 11.98], [-3.42, 8.77, 11.98], [-3.32, 6.0, 11.98], [0.0, 5.93, 12.93], [-2.57, 7.41, 13.38], [-1.6, 5.87, 14.34], [0.85, 4.57, 14.34], [0.75, 7.34, 14.34], [-2.57, 4.45, 15.15], [0.0, 5.93, 15.82], [-3.31, 5.73, 16.65], [-0.74, 7.61, 16.65], [-1.08, 4.45, 16.65], [-2.57, 7.41, 17.48], [-2.57, 4.45, 18.15], [-4.17, 7.47, 18.96], [-1.72, 8.77, 18.96], [-1.82, 6.0, 18.96], [0.0, 5.93, 19.91], [-2.57, 7.41, 20.36], [1.6, 5.87, 21.32], [-0.85, 4.57, 21.32], [-0.75, 7.34, 21.32], [7.7, 4.45, 22.14], [0.0, 5.93, 22.78], [-4.38, 7.6, 23.62], [-1.82, 5.74, 23.67], [1.07, 4.44, 23.62], [-2.58, 7.41, 24.61], [-2.56, 4.45, 25.15], [-0.93, 7.49, 25.97], [-3.47, 8.75, 25.93], [-3.32, 5.96, 26.01], [0.06, 5.96, 26.52], [5.13, 2.96, 6.96], [9.32, 1.39, 7.35], [6.81, 0.12, 7.35], [6.97, 2.93, 7.35], [-0.0, 8.89, 8.18], [7.7, 1.48, 8.71], [3.32, 3.15, 9.67], [5.88, 1.3, 9.67], [3.64, 8.89, 9.67], [5.13, 2.96, 10.53], [0.0, 8.89, 11.16], [6.73, 3.02, 11.98], [4.28, 4.32, 11.98], [4.39, 1.55, 11.98], [7.7, 1.48, 12.93], [5.14, 2.96, 13.38], [6.1, 1.42, 14.34], [8.55, 0.13, 14.34], [8.45, 2.9, 14.34], [5.14, 0.0, 15.15], [7.7, 1.48, 15.82], [4.39, 1.29, 16.65], [6.96, 3.16, 16.65], [6.62, 0.0, 16.65], [5.14, 2.96, 17.48], [5.14, 0.0, 18.15], [3.54, 3.02, 18.96], [5.99, 4.32, 18.96], [5.88, 1.55, 18.96], [7.7, 1.48, 19.91], [5.14, 2.96, 20.36], [9.3, 1.42, 21.32], [6.85, 0.13, 21.32], [6.95, 2.9, 21.32], [5.14, 0.0, 22.13], [7.71, 1.48, 22.78], [3.33, 3.15, 23.64], [5.88, 1.31, 23.62], [3.64, 8.89, 23.62], [5.14, 2.96, 24.62], [0.0, 8.88, 25.1], [6.78, 3.07, 26.08], [4.26, 4.36, 25.96], [4.43, 1.52, 25.93], [7.68, 1.43, 26.52], [2.57, 7.41, 6.96], [6.76, 5.83, 7.35], [4.24, 4.57, 7.35], [4.4, 7.37, 7.35], [2.57, 4.44, 8.18], [5.13, 5.93, 8.71], [0.75, 7.6, 9.67], [3.31, 5.75, 9.67], [6.2, 4.44, 9.67], [2.57, 7.41, 10.53], [2.57, 4.45, 11.16], [4.17, 7.47, 11.98], [1.72, 8.77, 11.98], [1.82, 6.0, 11.98], [5.14, 5.93, 12.93], [2.57, 7.41, 13.38], [3.54, 5.87, 14.34], [5.99, 4.57, 14.34], [5.88, 7.34, 14.34], [2.57, 4.45, 15.15], [5.14, 5.93, 15.82], [1.82, 5.73, 16.65], [4.39, 7.61, 16.65], [4.05, 4.45, 16.65], [2.57, 7.41, 17.48], [2.57, 4.45, 18.15], [0.97, 7.47, 18.96], [3.42, 8.77, 18.96], [3.32, 6.0, 18.96], [5.14, 5.93, 19.91], [2.57, 7.41, 20.36], [6.73, 5.87, 21.32], [4.28, 4.57, 21.32], [4.39, 7.34, 21.32], [2.56, 4.45, 22.13], [5.13, 5.93, 22.78], [0.75, 7.6, 23.62], [3.31, 5.74, 23.61], [6.21, 4.44, 23.67], [2.57, 7.41, 24.57], [2.58, 4.45, 25.1], [4.18, 7.5, 25.9], [1.68, 8.76, 25.91], [1.84, 5.97, 25.91], [5.11, 5.97, 26.51], [8.46, 2.41, 38.93], [-2.54, 4.53, 38.35], [6.26, 2.84, 37.66], [-2.54, 4.53, 36.07], [6.26, 2.83, 35.35], [8.46, 2.41, 34.65], [6.22, 2.87, 33.04], [8.41, 2.45, 32.36], [-2.59, 4.56, 31.67], [8.42, 2.47, 30.06], [-2.57, 4.58, 29.42], [6.25, 2.9, 28.74], [4.79, 1.14, 38.93], [4.06, 3.26, 38.35], [2.59, 1.57, 37.66], [4.06, 3.26, 36.07], [2.59, 1.56, 35.35], [4.79, 1.14, 34.65], [2.55, 1.6, 33.03], [4.75, 1.18, 32.35], [4.01, 3.3, 31.67], [4.8, 1.2, 30.05], [4.04, 3.32, 29.41], [2.57, 1.61, 28.99], [2.59, 7.5, 38.93], [7.0, 0.72, 38.35], [0.39, 7.92, 37.66], [6.99, 0.72, 36.07], [0.39, 7.92, 35.35], [2.59, 7.5, 34.65], [0.36, 7.96, 33.03], [2.55, 7.53, 32.35], [6.95, 0.75, 31.64], [2.56, 7.54, 30.06], [6.99, 0.78, 29.34], [0.39, 7.97, 28.81], [-4.01, 8.77, 38.93], [0.4, 1.99, 38.35], [9.2, 0.3, 37.66], [0.39, 1.99, 36.07], [9.2, 0.29, 35.35], [-4.01, 8.77, 34.65], [9.15, 0.32, 33.04], [-4.06, 8.8, 32.36], [0.34, 2.02, 31.69], [-4.06, 8.78, 30.06], [0.36, 2.03, 29.44], [9.17, 0.32, 28.83], [-1.08, 6.23, 38.93], [-1.81, 8.34, 38.35], [-3.27, 6.65, 37.66], [-1.81, 8.34, 36.07], [-3.28, 6.64, 35.35], [-1.07, 6.22, 34.65], [-3.33, 6.68, 33.04], [-1.13, 6.26, 32.36], [-1.86, 8.37, 31.68], [-1.12, 6.27, 30.07], [-1.83, 8.39, 29.43], [-3.28, 6.69, 28.78], [1.86, 3.68, 38.93], [1.13, 5.8, 38.35], [-0.34, 4.11, 37.66], [1.12, 5.8, 36.07], [-0.34, 4.1, 35.35], [1.86, 3.68, 34.65], [-0.39, 4.15, 33.04], [1.81, 3.72, 32.36], [1.07, 5.84, 31.64], [1.82, 3.76, 30.06], [1.07, 5.85, 29.35], [-0.38, 4.13, 28.8], [5.53, 4.96, 38.93], [4.8, 7.07, 38.35], [3.33, 5.38, 37.66], [4.79, 7.07, 36.07], [3.33, 5.37, 35.35], [5.53, 4.95, 34.65], [3.28, 5.42, 33.03], [5.48, 4.99, 32.36], [4.74, 7.1, 31.64], [5.51, 5.0, 30.07], [4.77, 7.09, 29.34], [3.28, 5.43, 28.82]], "largest_force_eV_per_A": 0.072}, "run_times": ["structure search with the learned potential PET-MAD and D3 (264 atoms): 555 s on 16 vCPUs (AMD EPYC).", "r²SCAN+rVV10 potentials and edges of a bulk crystal in our DFT code (30 atoms): 8 s on 16 vCPUs (AMD EPYC).", "HSE06 band edges of a bulk crystal in our DFT code (30 atoms): 26 s on 60 vCPUs (AMD EPYC).", "r²SCAN+rVV10 relaxation of a slab in our DFT code, 3 runs (84 to 264 atoms): 104 to 1,526 s each on 16 vCPUs (AMD EPYC, Intel Xeon).", "r²SCAN+rVV10 single point of a slab in our DFT code (264 atoms): 425 s on 60 vCPUs (Intel Xeon).", "r²SCAN+rVV10 single point of a slab in our DFT code, 2 runs (84 to 180 atoms): 64 to 190 s each on 16 vCPUs (AMD EPYC, Intel Xeon)."]}